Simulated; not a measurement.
{"series": "Al clusters on Ag(111)", "what_changes": "the number of atoms", "about": "These values are gathered from the members' own records, and the series may have further members that aren't given here. A pair of members is compared in the methods that have both. The methods disagree on it if two put it in opposite orders, each by more than any stated margin, and it's otherwise too close to tell if one is within that margin. Signs are counted likewise. A percentage is null where the mean size is within the margin. Agreement between methods doesn't show that they're right.", "quantities": [{"quantity": "binding of the last atom, against a lone adatom, in eV", "methods_and_checks": ["Slab DFT in our DFT code, on the lowest flat and heaped clusters that a search with learned potentials and DFT found. Each semilocal method relaxed those, and any hybrid's or VASP's values are single points. A positive binding is a gain. One that breaks or much stretches a bond of the slab counts as reacted, and is used only where no other was found, or where most clusters react. A cluster is heaped if an atom sits on top of others, or stands over 1.2 Å above one and clearly further from the slab, so an upright one counts. Any other is called flat, and can be tilted, puckered or even three-dimensional. Either may be a saddle. This method missed our own marks against measurements. In r²SCAN+rVV10, dimers' binding on metals had a median error of 47% (0.09 eV; always guessing the measured median gives 34%), too strong in 6 of 14, with the right sign in 10 of 11 changes over 0.1 eV. Lone atoms' binding, nearly all on metals, had a median error of 26% (0.53 eV; always guessing the measured median gives 15%), too strong in 21 of 26, with the right sign in 48 of 62 changes over 0.1 eV. Whether the flat cluster of six is the lower gave the observed wetting in 50 of 59 pairs, and wrongly said 'wets' in 9 and 'does not wet' in 0, while guessing that metals alone are wetted gets 50. No nitride, silica or passivated face was among these. The search can miss a form's lowest cluster, and the slab, its mesh or a sheet's cell can be too small. A search of twice the effort from another seed, on 25 random pairs whose surface mostly stays intact, ended over 0.1 eV lower for 8 of 129 structures and as much higher for 1 (by at most 1.2 eV, or 11% of that one's binding against free atoms). It found 6 forms that the first hadn't, and missed 3. With a denser mesh (and a metal one layer thicker) or a wider sheet, the binding per atom of 12 clusters of four against free atoms moved by at most 0.09 eV (2%). Heaped less flat moved by at most 0.11 eV (10% of its mean size), but for one case whose new search missed the lowest heap, by 2.0 eV."], "members": [{"member": "2 atoms", "r²SCAN+rVV10": 0.66, "RPBE": 0.64, "PBEsol": 0.5}, {"member": "3 atoms", "r²SCAN+rVV10": 0.85, "RPBE": 0.8, "PBEsol": 0.7}, {"member": "4 atoms", "r²SCAN+rVV10": 0.98, "RPBE": 0.97, "PBEsol": 0.8}, {"member": "5 atoms", "r²SCAN+rVV10": 1.15, "RPBE": 1.06, "PBEsol": 1.0}, {"member": "6 atoms", "r²SCAN+rVV10": 1.17, "RPBE": 1.09, "PBEsol": 0.99}], "agreement": {"margin": 0.05, "all methods": {"on_each_member's_sign": {"agree": 5, "disagree": 0}, "on_each_pair's_order": {"agree": 9, "disagree": 0, "too_close_to_tell": 1}}, "RPBE against r²SCAN+rVV10": {"on_each_member's_sign": {"agree": 5, "disagree": 0}, "on_each_pair's_order": {"agree": 9, "disagree": 0, "too_close_to_tell": 1}, "mean_difference": -0.05, "mean_absolute_difference_as_percent_of_the_mean_size": 5.2, "mean_absolute_difference_in_changes_between_members_as_percent_of_their_mean_size": 16.7}, "PBEsol against r²SCAN+rVV10": {"on_each_member's_sign": {"agree": 5, "disagree": 0}, "on_each_pair's_order": {"agree": 9, "disagree": 0, "too_close_to_tell": 1}, "mean_difference": -0.164, "mean_absolute_difference_as_percent_of_the_mean_size": 17.0, "mean_absolute_difference_in_changes_between_members_as_percent_of_their_mean_size": 6.8}}}, {"quantity": "energy per atom over the bulk metal, in eV", "methods_and_checks": ["Slab DFT in our DFT code, on the lowest flat and heaped clusters that a search with learned potentials and DFT found. Each semilocal method relaxed those, and any hybrid's or VASP's values are single points. A positive binding is a gain. One that breaks or much stretches a bond of the slab counts as reacted, and is used only where no other was found, or where most clusters react. A cluster is heaped if an atom sits on top of others, or stands over 1.2 Å above one and clearly further from the slab, so an upright one counts. Any other is called flat, and can be tilted, puckered or even three-dimensional. Either may be a saddle. This method missed our own marks against measurements. In r²SCAN+rVV10, dimers' binding on metals had a median error of 47% (0.09 eV; always guessing the measured median gives 34%), too strong in 6 of 14, with the right sign in 10 of 11 changes over 0.1 eV. Lone atoms' binding, nearly all on metals, had a median error of 26% (0.53 eV; always guessing the measured median gives 15%), too strong in 21 of 26, with the right sign in 48 of 62 changes over 0.1 eV. Whether the flat cluster of six is the lower gave the observed wetting in 50 of 59 pairs, and wrongly said 'wets' in 9 and 'does not wet' in 0, while guessing that metals alone are wetted gets 50. No nitride, silica or passivated face was among these. The search can miss a form's lowest cluster, and the slab, its mesh or a sheet's cell can be too small. A search of twice the effort from another seed, on 25 random pairs whose surface mostly stays intact, ended over 0.1 eV lower for 8 of 129 structures and as much higher for 1 (by at most 1.2 eV, or 11% of that one's binding against free atoms). It found 6 forms that the first hadn't, and missed 3. With a denser mesh (and a metal one layer thicker) or a wider sheet, the binding per atom of 12 clusters of four against free atoms moved by at most 0.09 eV (2%). Heaped less flat moved by at most 0.11 eV (10% of its mean size), but for one case whose new search missed the lowest heap, by 2.0 eV."], "members": [{"member": "2 atoms", "r²SCAN+rVV10": 0.77, "RPBE": 0.81, "PBEsol": 0.66}, {"member": "3 atoms", "r²SCAN+rVV10": 0.59, "RPBE": 0.65, "PBEsol": 0.51}, {"member": "4 atoms", "r²SCAN+rVV10": 0.47, "RPBE": 0.53, "PBEsol": 0.41}, {"member": "5 atoms", "r²SCAN+rVV10": 0.37, "RPBE": 0.44, "PBEsol": 0.31}, {"member": "6 atoms", "r²SCAN+rVV10": 0.29, "RPBE": 0.37, "PBEsol": 0.25}], "agreement": {"margin": 0.04, "all methods": {"on_each_member's_sign": {"agree": 5, "disagree": 0}, "on_each_pair's_order": {"agree": 10, "disagree": 0}}, "RPBE against r²SCAN+rVV10": {"on_each_member's_sign": {"agree": 5, "disagree": 0}, "on_each_pair's_order": {"agree": 10, "disagree": 0}, "mean_difference": 0.062, "mean_absolute_difference_as_percent_of_the_mean_size": 12.4, "mean_absolute_difference_in_changes_between_members_as_percent_of_their_mean_size": 7.6}, "PBEsol against r²SCAN+rVV10": {"on_each_member's_sign": {"agree": 5, "disagree": 0}, "on_each_pair's_order": {"agree": 10, "disagree": 0}, "mean_difference": -0.07, "mean_absolute_difference_as_percent_of_the_mean_size": 14.1, "mean_absolute_difference_in_changes_between_members_as_percent_of_their_mean_size": 13.6}}}, {"quantity": "heaped less flat, for the whole cluster (positive if flat is lower), in eV", "methods_and_checks": ["Slab DFT in our DFT code, on the lowest flat and heaped clusters that a search with learned potentials and DFT found. Each semilocal method relaxed those, and any hybrid's or VASP's values are single points. A positive binding is a gain. One that breaks or much stretches a bond of the slab counts as reacted, and is used only where no other was found, or where most clusters react. A cluster is heaped if an atom sits on top of others, or stands over 1.2 Å above one and clearly further from the slab, so an upright one counts. Any other is called flat, and can be tilted, puckered or even three-dimensional. Either may be a saddle. This method missed our own marks against measurements. In r²SCAN+rVV10, dimers' binding on metals had a median error of 47% (0.09 eV; always guessing the measured median gives 34%), too strong in 6 of 14, with the right sign in 10 of 11 changes over 0.1 eV. Lone atoms' binding, nearly all on metals, had a median error of 26% (0.53 eV; always guessing the measured median gives 15%), too strong in 21 of 26, with the right sign in 48 of 62 changes over 0.1 eV. Whether the flat cluster of six is the lower gave the observed wetting in 50 of 59 pairs, and wrongly said 'wets' in 9 and 'does not wet' in 0, while guessing that metals alone are wetted gets 50. No nitride, silica or passivated face was among these. The search can miss a form's lowest cluster, and the slab, its mesh or a sheet's cell can be too small. A search of twice the effort from another seed, on 25 random pairs whose surface mostly stays intact, ended over 0.1 eV lower for 8 of 129 structures and as much higher for 1 (by at most 1.2 eV, or 11% of that one's binding against free atoms). It found 6 forms that the first hadn't, and missed 3. With a denser mesh (and a metal one layer thicker) or a wider sheet, the binding per atom of 12 clusters of four against free atoms moved by at most 0.09 eV (2%). Heaped less flat moved by at most 0.11 eV (10% of its mean size), but for one case whose new search missed the lowest heap, by 2.0 eV."], "members": [{"member": "4 atoms", "r²SCAN+rVV10": 0.61, "RPBE": 0.44, "PBEsol": 0.61}, {"member": "5 atoms", "r²SCAN+rVV10": 0.63, "RPBE": 0.45, "PBEsol": 0.6}, {"member": "6 atoms", "r²SCAN+rVV10": 0.62, "RPBE": 0.48, "PBEsol": 0.6}], "agreement": {"margin": 0.05, "all methods": {"on_each_member's_sign": {"agree": 3, "disagree": 0}, "on_each_pair's_order": {"agree": 0, "disagree": 0, "too_close_to_tell": 3}}, "RPBE against r²SCAN+rVV10": {"on_each_member's_sign": {"agree": 3, "disagree": 0}, "on_each_pair's_order": {"agree": 0, "disagree": 0, "too_close_to_tell": 3}, "mean_difference": -0.163, "mean_absolute_difference_as_percent_of_the_mean_size": 26.3, "mean_absolute_difference_in_changes_between_members_as_percent_of_their_mean_size": null}, "PBEsol against r²SCAN+rVV10": {"on_each_member's_sign": {"agree": 3, "disagree": 0}, "on_each_pair's_order": {"agree": 0, "disagree": 0, "too_close_to_tell": 3}, "mean_difference": -0.0167, "mean_absolute_difference_as_percent_of_the_mean_size": 2.7, "mean_absolute_difference_in_changes_between_members_as_percent_of_their_mean_size": null}}}]}